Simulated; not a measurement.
{"subject": "Segregation of Mg to the Σ3 (111)[1-10] symmetric tilt boundary of Ir (fcc)", "series": ["Guests at the Σ3 (111)[1-10] symmetric tilt boundary of Ir (fcc), in which the guest changes", "Mg at the grain boundaries of Ir (fcc), in which the boundary changes", "Mg at the Σ3 (111)[1-10] symmetric tilt boundary of fcc metals, in which the host changes"], "method": "Plane-wave PAW r²SCAN in our DFT code, at a cutoff of 570 eV, with no spin–orbit coupling, zero-point energy or entropy. The periodic cell has 144 sites and one guest for every 0.77 nm² of the boundary, 9.4 Å from its images. Its size is fixed, and its second boundary, whose atoms are held, is 13.3 Å away. The learned potential PET-MAD proposed forms at the boundary from 15 starts. r²SCAN relaxed 2 of those forms, mostly the likeliest to be lowest. The perfect crystal, in a cell of 108 sites, was searched likewise. The starts had the guest both on sites and in holes, and an atom that it replaces goes to the perfect crystal. A guest beside a vacancy wasn't tried, and a large one may lie lower there. Relaxations ran to 0.015 eV/Å, looser than the program's default, on 6 k-points with a Gaussian smearing of 0.25 eV. Each energy is a single point on 30 k-points, at a smearing of 0.15 eV, with a search for lower electronic states, extrapolated to no smearing. In those the program solves a few k-points and interpolates to the rest, which isn't its default, and the search's trials take a coarser mesh. The other cells' meshes are about as dense. The other methods are such single points on r²SCAN's lowest structures, scaled to their own volume of Ir: PBEsol (330 eV, lengths × 0.9959) and RPBE (330 eV, lengths × 1.011). Neighbours are an element's atoms up to 1.25 times as far as its nearest. A segregation energy is a form's energy less that of the guest's lowest form in the perfect crystal, so a negative one means that the boundary binds it. Whether the guest would dissolve or precipitate isn't tested.", "known_errors": "In our tests on 14 cases in metals, twice the area moved the lowest segregation energy by 0.04 eV on average (6% of the mean size, and at most 0.20 eV), and the change in the work of separation by 0.05 eV on average (5% of the mean size, and at most 0.39 eV). Harder searches on other potentials found a form over 0.05 eV lower, in the bulk or at the boundary, in none of 40 random cases, and on the faces in 1 of 40.", "lab_check": "This sort missed its lab check, of segregation energies in metals. Differences between guests' enthalpies in one metal were off by 0.43 eV, or 139% of their measured size. The median of three of our higher-energy boundaries stood for a polycrystal. Ours is the lowest site's energy at 0 K, while a measurement is made hot, and averages over many sites.", "clean_boundary": {"method": "r²SCAN", "crystal": "fcc", "sigma": 3, "disorientation_deg": 60.0, "excess_volume_A": 0.0, "work_of_separation_J_m2": 4.87, "roomiest_hole_radius_A": 1.93, "roomiest_hole_radius_in_the_bulk_A": 1.92, "repeat_in_coincidence_cells": 1, "found_by": "A search of 3,887 trials on interatomic potentials, ranked by the learned PET-MAD, varied the grains' slide, the boundary's number of atoms and its repeat, at the crystal's composition. r²SCAN relaxed the lowest candidates, and this is the lowest of those that ended soundly, or the simplest that ties with it."}, "in_the_perfect_crystal": [{"form": "in place of Ir", "r²SCAN": {"site_without_the_guest": {"neighbours": "12 Ir at a mean 2.72 Å", "Voronoi_volume_A3": 14.2}, "guest_to_neighbours_A": {"Ir": [2.73, 2.73, 2.73, 2.73, 2.73, 2.73, 2.73, 2.73, 2.73, 2.73, 2.73, 2.73]}, "guest_Voronoi_volume_A3": 14.4, "largest_move_of_the_host_A": 0.02, "guest_Bader_charge_e": 1.64}}], "at_the_boundary": [{"form": "in place of Ir, on the plane", "such_places_per_nm2": 15.62, "r²SCAN": {"site_without_the_guest": {"neighbours": "12 Ir at a mean 2.73 Å", "Voronoi_volume_A3": 14.3}, "guest_to_neighbours_A": {"Ir": [2.73, 2.73, 2.73, 2.73, 2.73, 2.73, 2.73, 2.73, 2.73, 2.73, 2.73, 2.73]}, "guest_Voronoi_volume_A3": 14.4, "largest_move_of_the_host_A": 0.02, "guest_Bader_charge_e": 1.64, "segregation_energy_eV": -0.19}}, {"form": "in place of Ir, 2.2 Å from the plane", "such_places_per_nm2": 31.24, "r²SCAN": {"site_without_the_guest": {"neighbours": "12 Ir at a mean 2.72 Å", "Voronoi_volume_A3": 14.2}, "guest_to_neighbours_A": {"Ir": [2.72, 2.72, 2.72, 2.72, 2.72, 2.72, 2.73, 2.73, 2.73, 2.74, 2.74, 2.74]}, "guest_Voronoi_volume_A3": 14.3, "largest_move_of_the_host_A": 0.03, "guest_Bader_charge_e": 1.65, "segregation_energy_eV": -0.15}}], "lowest_form": {"segregation_energy_eV": {"r²SCAN": -0.19, "PBEsol": -0.2, "RPBE": -0.18}, "agreement": "The methods agree on the sign. In r²SCAN, PBEsol and RPBE the boundary binds the guest. They span 0.02 eV, or 10% of the largest.", "second_code": "On the same structures and the relaxations' k-points, VASP's r²SCAN differs from our DFT code's by +0.000 eV, or 0.0% of the value."}, "cohesion": {"method": "The cell is parted at the weakest cut that was found for the clean boundary (others may be as weak) by 13 Å of vacuum, with a dipole correction, and relaxed. The change in the work of separation is the guest's energy on the faces less that in its lowest form at the boundary (Rice and Wang's measure), so a positive one strengthens it and a negative one embrittles it. This is ideal brittle parting, with no plasticity, and it matters only as far as the guest gathers there. r²SCAN relaxed 3 of the potential's forms on the faces.", "lab_check": "This sort passed its lab check, of the sign of a guest's effect on cohesion in metals. Most of those measurements are loose, and the size of the change is unchecked.", "with_the_guest_in_its_lowest_form_on_or_just_under_either_face": {"form": "in place of Ir, 0.5 Å beyond the outermost plane of a face", "r²SCAN": {"site_without_the_guest": {"neighbours": "9 Ir at a mean 2.70 Å"}, "guest_off_that_site_A": 0.5, "guest_to_neighbours_A": {"Ir": [2.8, 2.8, 2.8, 2.8, 2.81, 2.81, 3.07, 3.07, 3.07]}, "largest_move_of_the_host_A": 0.04, "guest_Bader_charge_e": 1.6, "change_in_work_function_eV": -0.27, "segregation_energy_eV": -0.71}, "change_in_work_of_separation_eV_per_guest": {"r²SCAN": -0.52, "PBEsol": -0.64, "RPBE": -0.47}, "at_this_coverage": {"r²SCAN": {"J_m2": -0.11, "percent_of_the_clean_work": -2.2}}, "agreement": "The methods agree on the sign. In r²SCAN, PBEsol and RPBE it lowers the work of separation of the boundary. They span 0.17 eV, or 27% of the largest."}, "with_the_guest_left_where_that_cut_finds_it": "the same form"}, "structure": {"about": "The lowest form at the boundary, relaxed in r²SCAN, in Å, from the guest outwards. The boundary is normal to z.", "cell": [[8.156, -4.709, 0.0], [8.156, 4.709, 0.0], [0.0, 0.0, 26.646]], "atoms": "Mg 0.00 0.00 0.00; Ir 0.00 -1.57 -2.23; Ir -1.36 0.79 -2.23; Ir 0.00 -1.57 2.23; Ir 1.36 0.79 -2.23; Ir 1.37 -2.36 0.00; Ir 1.36 0.79 2.23; Ir 2.73 0.00 0.00; Ir -1.36 0.79 2.23; Ir -2.73 0.00 0.00; Ir -1.37 -2.36 0.00; Ir -1.36 2.37 0.00; Ir 1.36 2.37 0.00; Ir 2.70 -1.56 -2.22; Ir 2.70 -1.56 2.22; Ir -2.71 -1.56 -2.22; Ir -2.71 -1.56 2.22; Ir 0.00 3.13 -2.22; Ir 0.00 3.13 2.22; Ir 1.36 -0.78 -4.43; Ir -1.36 -0.78 -4.43; Ir 1.36 -0.78 4.43; Ir 0.00 1.57 -4.43; Ir -1.36 -0.78 4.44; Ir 0.00 1.57 4.43; Ir 4.08 -2.35 0.00; Ir 1.35 -3.92 -2.23; Ir 0.00 -4.71 0.00; Ir -4.08 -2.35 0.00; Ir 4.07 0.79 -2.23; Ir -1.36 -3.92 -2.23; Ir 1.35 -3.92 2.23; Ir -1.36 -3.92 2.23; Ir 4.07 0.79 2.23; Ir 2.72 3.14 -2.23; Ir 2.72 3.14 2.23; Ir -4.08 0.79 2.23; Ir -4.08 0.79 -2.23; Ir -2.72 3.14 2.23; Ir 5.44 0.00 0.00; Ir -5.44 0.00 0.00; Ir 0.00 -3.15 -4.45; Ir 0.00 -3.15 4.45; Ir 2.73 1.58 -4.45; Ir -2.73 1.58 -4.45; Ir 2.73 1.58 4.45; Ir -2.73 1.58 4.45; Ir 2.71 -3.14 -4.44; Ir 4.07 -0.78 -4.44; Ir 2.71 -3.14 4.44; Ir 4.07 -0.78 4.44; Ir -2.71 -3.14 -4.44; Ir -2.72 -3.14 4.44; Ir 1.36 3.92 -4.44; Ir -4.08 -0.78 -4.44; Ir -1.36 3.92 -4.44; Ir 1.36 3.92 4.44; Ir -4.08 -0.78 4.44; Ir 5.44 -1.57 -2.23; Ir 0.00 0.00 -6.66; Ir 0.00 0.00 6.66; Ir 1.36 -2.35 -6.66; Ir 2.72 0.00 -6.66; Ir -1.36 -2.35 -6.66; Ir 1.36 2.36 -6.66; Ir 1.36 -2.35 6.67; Ir -2.72 0.00 -6.66; Ir 2.72 0.00 6.67; Ir -1.36 2.36 -6.66; Ir -1.36 -2.35 6.67; Ir 1.36 2.36 6.67; Ir -2.72 0.00 6.67; Ir -1.36 2.36 6.67; Ir 0.00 -4.70 -6.65; Ir 4.07 2.36 -6.65; Ir 0.00 -4.70 6.66; Ir 4.07 2.35 6.66; Ir -4.08 2.35 -6.65; Ir 6.79 -0.79 4.44; Ir 4.08 -2.35 6.65; Ir 5.44 0.00 -6.66; Ir 5.44 0.00 6.66; Ir -5.44 0.00 -6.66; Ir -5.44 0.00 6.66; Ir 0.00 -1.57 -8.88; Ir 1.36 0.79 -8.88; Ir -1.36 0.79 -8.88; Ir 0.00 -1.57 8.89; Ir 1.36 0.79 8.89; Ir -1.36 0.79 8.88; Ir 2.72 -1.57 -8.88; Ir 2.72 -1.57 8.88; Ir -2.72 -1.57 -8.88; Ir 0.00 3.14 -8.88; Ir -2.72 -1.57 8.88; Ir 0.00 3.14 8.88; Ir 1.36 -3.92 -8.88; Ir 4.08 0.79 -8.88; Ir -1.36 -3.92 -8.88; Ir 1.36 -3.92 8.89; Ir 4.08 0.79 8.89; Ir -1.36 -3.92 8.89; Ir -4.08 0.79 -8.88; Ir -4.08 0.79 8.89; Ir 5.43 -1.57 -8.88; Ir 5.43 -1.57 8.89; Ir -5.44 -1.57 -8.88; Ir -5.44 -1.57 8.89; Ir 1.36 -0.78 -11.09; Ir -1.36 -0.78 -11.09; Ir 0.00 1.57 -11.09; Ir 1.35 -0.78 11.10; Ir -1.36 -0.78 11.10; Ir 0.00 1.57 11.10; Ir 0.00 -3.14 -11.09; Ir 2.72 1.57 -11.09; Ir -2.72 1.57 -11.09; Ir 0.00 -3.14 11.09; Ir 2.72 1.57 11.09; Ir -2.72 1.57 11.09; Ir 2.72 -3.14 -11.09; Ir 4.08 -0.78 -11.09; Ir -2.72 -3.14 -11.09; Ir 2.72 -3.14 11.09; Ir 4.07 -0.78 11.09; Ir -4.08 -0.78 -11.09; Ir -2.72 -3.14 11.09; Ir -4.08 -0.78 11.09; Ir 6.79 -0.78 -11.09; Ir 6.79 -0.78 11.09; Ir -6.80 -0.78 -11.09; Ir -6.80 -0.78 11.09; Ir 0.00 0.00 -13.32; Ir 1.36 -2.35 -13.32; Ir 2.72 0.00 -13.32; Ir -1.36 -2.35 -13.32; Ir 1.36 2.36 -13.32; Ir -2.72 0.00 -13.32; Ir -1.36 2.36 -13.32; Ir 4.08 -2.35 -13.32; Ir 0.00 -4.71 -13.32; Ir -4.08 -2.35 -13.32; Ir 5.43 0.00 -13.32; Ir -5.44 0.00 -13.32"}, "run_times": ["relaxations with the learned potential PET-MAD, which propose the guest's sites, 3 runs (108 to 144 atoms): 93 to 194 s each on 16 vCPUs (AMD EPYC).", "r²SCAN relaxation in our DFT code, 3 runs (108 to 109 atoms): 135 to 488 s each on 8 vCPUs (AMD EPYC).", "r²SCAN single point, with a search for lower electronic states, in our DFT code, 5 runs (108 to 144 atoms): 302 to 2,130 s each on 16 vCPUs (AMD EPYC, AMD EPYC 9755).", "PBEsol stresses of the perfect crystal, for its lattice, in our DFT code (1 atoms): 5 s on 16 vCPUs (AMD EPYC).", "PBEsol single point, with a search for lower electronic states, in our DFT code, 2 runs (108 atoms): 139 to 236 s each on 8 vCPUs (AMD EPYC).", "RPBE stresses of the perfect crystal, for its lattice, in our DFT code (1 atoms): 5 s on 16 vCPUs (AMD EPYC).", "RPBE single point, with a search for lower electronic states, in our DFT code, 2 runs (108 atoms): 145 to 300 s each on 8 vCPUs (AMD EPYC).", "r²SCAN relaxation in our DFT code, 5 runs (144 atoms): 202 to 331 s each on 16 vCPUs (AMD EPYC, Intel Xeon, Intel Xeon 6975P-C).", "PBEsol single point, with a search for lower electronic states, in our DFT code, 2 runs (144 atoms): 25 to 37 s each on one H100.", "PBEsol single point, with a search for lower electronic states, in our DFT code, 2 runs (144 atoms): 25 to 39 s each on one H200.", "RPBE single point, with a search for lower electronic states, in our DFT code, 2 runs (144 atoms): 30 to 42 s each on one H100.", "RPBE single point, with a search for lower electronic states, in our DFT code, 2 runs (144 atoms): 25 to 37 s each on one H200.", "r²SCAN relaxation in our DFT code, 4 runs (144 atoms): 23 to 29 s each on one H100.", "r²SCAN single point, with a search for lower electronic states, in our DFT code (144 atoms): 113 s on one H200.", "r²SCAN single point, with a search for lower electronic states, in our DFT code (144 atoms): 130 s on one H100."]}